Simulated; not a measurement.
{"material": "P4/mmm CoPt(001) on F-43m ZnTe(100)", "family": "metals on semiconductors and insulators", "design": {"substrate": "ZnTe", "film": "CoPt", "fit": 1}, "method": "One abrupt interface between two stoichiometric slabs in vacuum, at 0 K, with the film strained to the substrate. Indices are on the axes of each space group's standard setting. Each crystal was relaxed beforehand in r²SCAN+rVV10 in VASP. The learned potential PET-MAD ranked its faces and endings, and with D3 chose the arrangement, and but for magnetic metals and some other magnets set the film's thinning and inner displacements and each slab's far face, which DFT holds as they are. r²SCAN+rVV10 in our DFT code (PAW, 480 eV, dipole correction) relaxed up to 6 Å on each side of the interface, and the same atoms of each slab alone, for up to three pairs of endings. The values are those of the pair with the highest work of separation less the cost of its two cuts, which is the potential's less what the bare slabs gain in DFT. Band edges are those of the unstrained bulk crystals in HSE06, plus any spin–orbit shift from r²SCAN in VASP, lined up by the atoms' potentials in each slab's middle, and followed to the interface along any field there.", "check_against_measurements": {"summary": "The barriers were compared with published measurements on 249 pairs, whatever face was measured and with a pair's two barriers related by its measured gap, and were 0.45 eV off for electrons and 0.53 for holes (root mean square), with the largest misses on wide gaps. Their differences between two substrates under one metal beat predicting none, though for electrons only narrowly without the gaps of over 5 eV, but those between two metals on one substrate didn't: they were 0.44 eV off against 0.38, though 70% of those measured at 0.2 eV or more had the right sign. The works were compared with those of 62 pairs, mostly from liquid drops on ceramics or glass and then raised by 28% (the median by which the solid metals' calculated surface energies exceed their liquids' measured surface tensions), and were 0.76 J/m² too high on average, most of all on nitrides, SiC and diamond, and their differences were worse than predicting none (1.04 against 0.54 J/m²). The dipole is unchecked. Where two metals' barriers were calculated to differ by 0.65 eV or more, the measured difference was typically a third of that, so a ranking of metals is the calculation's, and may not hold in real contacts. The 25 electron barriers that were calculated at 0.6 eV or less, with 1.5 eV or more for holes, were 0.5 eV too low on average. About a fifth of the library was added after this comparison: most of its magnets, ordered alloys and semimetals, every crystal of over 24 atoms, and those with Pr, Nd or a noble gas. Eleven electron barriers with those metals, seven of them Cr's, were then 0.77 eV off, or 0.43 without Cr on BN, which was 2.2 eV too low. Three more were stopped unfinished.", "properties": {"electron barrier": {"bar": "missed, with an error in a change of substrate of 0.63 eV, against a bar of 0.40 and 1.31 for predicting no change", "least_change_taken_as_resolved": "0.65 eV"}, "hole barrier": {"bar": "missed, with an error in a change of substrate of 0.80 eV, against a bar of 0.40 and 1.71 for predicting no change", "least_change_taken_as_resolved": "0.8 eV"}}, "failed": {"a barrier's change between two metals on one substrate": "an error of 0.44 eV, against a bar of 0.40 and 0.38 for predicting no change", "work of separation": "an error in a change of 1.04 J/m², against a bar of 0.45 and 0.54 for predicting no change"}}, "known_limit": "Against measurements of liquid metals on crystals with a gap, this method's works of separation did worse than predicting no change. They are those of ideal, clean faces, and can be many times the measured ones, above all on diamond, SiC and nitrides. Our DFT code often warns that a k-mesh, which is shifted off Γ, lacks the crystal's symmetry. For 107 bulk crystals with that warning, the HSE06 gaps were within 0.1 eV of VASP's. Its effect on the slabs is untested.", "warnings": ["Nothing tests how far the two crystals would react in time, or whether this interface could be grown. Other faces, endings or oxygen contents can give very different values."], "caution": "Some of these results are doubtful; see the notes after them.", "substrate": {"formula": "ZnTe", "space_group": "F-43m", "lattice_lengths_A": [6.085, 6.085, 6.085], "face": "(100)", "cells_in_the_ending": 2, "outer_planes_before_relaxing": "Te, Zn₂ at 1.5 Å", "on_the_relaxed_bare_face": "each element's outermost atom lies at a depth of 0.0 Å for Te and 1.9 Å for Zn", "hse06_gap_eV": 2.03, "r2scan_rvv10_gap_without_spin_orbit_coupling_eV": 1.83, "spin_orbit_coupling_included": true, "bare_ionisation_energy_eV": 6.17, "bare_electron_affinity_eV": 4.14}, "film": {"formula": "CoPt", "space_group": "P4/mmm", "lattice_lengths_A": [2.672, 2.672, 3.711], "face": "(001)", "cells_in_the_ending": 1, "outer_planes_before_relaxing": "Pt, Co at 1.9 Å", "on_the_relaxed_bare_face": "each element's outermost atom lies at a depth of 0.0 Å for Pt and 1.7 Å for Co", "note": "The lattice lengths are the unstrained crystal's, and the bare levels the strained film's.", "bare_work_function_eV": 5.25}, "fit": "5 cells of CoPt(001) on 2 of ZnTe(100), with [2-10] along [001], in 37.0 Å² and 64 atoms; the film is strained by +1.8% and +1.8% in the plane and −2.0% along its normal", "values": {"electron_barrier_eV": 1.66, "hole_barrier_eV": 0.38, "work_of_separation_J_per_m2": 2.01, "shortest_distance_across_A": 2.51, "interface_dipole_eV": -0.55}, "standard_errors": {}, "definitions": {"electron_barrier_eV": "The substrate's conduction edge less the Fermi level.", "hole_barrier_eV": "The Fermi level less the substrate's valence edge.", "work_of_separation_J_per_m2": "The energy to part the interface into two relaxed slabs, with the film still strained.", "shortest_distance_across_A": "The shortest distance between an atom of the substrate and one of the film.", "interface_dipole_eV": "How far joining raises the film's levels against the substrate's, from where a common vacuum level puts them."}, "search": ["the learned potential PET-MAD, with D3's dispersion, relaxed 32 placings of 4 pairs of endings, and has a work of separation of 2.33 J/m² for this one", "ZnTe(100) is made neutral by a partly filled outer plane, and ends, before relaxing and in 2 cells of its face, in Te, Zn₂ at 1.5 Å", "CoPt ends, before relaxing and in one cell of its face, in Pt, Co at 1.9 Å", "the potential has no spin, and was given Ni in place of Co", "in the search, ferromagnetic CoPt kept its bulk's structure throughout"], "other_endings": ["in the same DFT with CoPt ending in Co, Pt at 1.9 Å, which ranks 0.16 J/m² behind: electron barrier 1.72 eV, hole barrier 0.31 eV, dipole −1.43 eV and work of separation 1.95 J/m², with a bare work function of 4.43 eV for CoPt and Co–Zn nearest across (its joined cell's furthest atom, of Te, moved 1.10 Å)", "in the same DFT with ZnTe ending in Zn, Te₂ at 1.5 Å and CoPt ending in Co, Pt at 1.9 Å, which ranks 0.35 J/m² behind: electron barrier 1.09 eV, hole barrier 0.94 eV, dipole +0.18 eV and work of separation 1.53 J/m², with a bare ionisation energy of 5.19 eV for ZnTe, a bare work function of 4.43 eV for CoPt and Co–Zn nearest across (its joined cell's furthest atom, of Zn, moved 1.32 Å; less sure, for a rearranged joined cell and a rearranged bare slab)"], "bonding": "shortest distance across 2.51 Å (Pt–Zn, the film's atom first); contacts within 1.17 times their covalent radii and 0.7 Å of both atoms' shortest: Pt–Zn 16.2 per nm² at 2.51–2.80 Å, Pt–Te 10.8 per nm² at 2.62–2.68 Å", "structure": {"cell_A": [[4.303, 4.303, 0.0], [-4.303, 4.303, 0.0], [0.0, 0.0, 46.08]], "symbols": "Te Zn Zn Te Te Zn Zn Te Te Zn Zn Te Te Zn Zn Te Te Zn Zn Te Te Zn Zn Te Co Pt Co Pt Co Pt Co Pt Co Pt Co Pt Co Pt Co Pt Co Pt Co Pt Co Pt Co Pt Co Pt Co Pt Co Pt Co Pt Co Pt Co Pt Co Pt Co Pt", "substrate_atoms": 24, "positions_from_the_learned_potential_A": [[0.01, 6.44, 7.07], [-1.57, 6.46, 8.99], [1.58, 6.46, 9.0], [-2.15, 4.31, 10.39], [2.15, 4.31, 10.39], [-0.0, 0.02, 11.93], [0.0, 4.28, 11.93], [0.0, 6.45, 13.44], [0.0, 2.15, 13.44], [2.15, 2.15, 14.96], [-2.15, 2.15, 14.96], [-2.15, 4.3, 16.48], [2.15, 4.3, 16.48], [-4.3, 4.3, 18.0], [0.0, 4.3, 18.0], [0.0, 6.45, 19.52], [0.0, 2.15, 19.52], [-2.17, 6.39, 21.03], [-2.12, 2.21, 21.05], [-2.22, 4.32, 22.61], [2.03, 4.29, 22.53], [-0.76, 7.75, 24.51], [-0.1, 4.95, 24.13], [0.07, 1.95, 24.53], [-2.52, 2.77, 39.01], [2.64, 5.35, 37.2], [-2.52, 2.77, 35.38], [2.64, 5.35, 33.56], [-2.52, 2.77, 31.74], [2.64, 5.35, 29.92], [-2.52, 2.77, 28.11], [2.64, 5.35, 26.29], [0.06, 1.91, 39.01], [-3.38, 4.49, 37.2], [0.06, 1.91, 35.38], [-3.38, 4.49, 33.56], [0.06, 1.91, 31.74], [-3.38, 4.49, 29.92], [0.06, 1.91, 28.11], [-3.38, 4.49, 26.29], [0.92, 4.49, 39.01], [1.78, 2.77, 37.2], [0.92, 4.49, 35.38], [1.78, 2.77, 33.56], [0.92, 4.49, 31.74], [1.78, 2.77, 29.92], [0.92, 4.49, 28.11], [1.78, 2.77, 26.29], [3.5, 3.63, 39.01], [0.06, 6.21, 37.2], [3.5, 3.63, 35.38], [0.06, 6.21, 33.56], [3.5, 3.63, 31.74], [0.06, 6.21, 29.92], [3.5, 3.63, 28.11], [0.06, 6.21, 26.29], [-1.66, 5.35, 39.01], [-0.8, 3.63, 37.2], [-1.66, 5.35, 35.38], [-0.8, 3.63, 33.56], [-1.66, 5.35, 31.74], [-0.8, 3.63, 29.92], [-1.66, 5.35, 28.11], [-0.8, 3.63, 26.29]], "relaxed_positions_A": [[0.01, 6.44, 7.07], [-1.57, 6.46, 8.99], [1.58, 6.46, 9.0], [-2.15, 4.31, 10.39], [2.15, 4.31, 10.39], [-0.0, 0.02, 11.93], [0.0, 4.28, 11.93], [0.0, 6.45, 13.44], [0.0, 2.15, 13.44], [2.15, 2.15, 14.96], [-2.15, 2.15, 14.96], [-2.15, 4.3, 16.48], [2.15, 4.3, 16.48], [-4.3, 4.3, 18.0], [0.0, 4.3, 18.0], [0.0, 6.45, 19.52], [0.0, 2.15, 19.52], [-2.17, 6.39, 21.03], [-2.11, 2.21, 21.04], [-2.24, 4.31, 22.6], [2.03, 4.29, 22.51], [-0.75, 7.74, 24.5], [-0.11, 4.95, 24.1], [0.06, 1.98, 24.56], [-2.52, 2.77, 39.01], [2.64, 5.35, 37.19], [-2.52, 2.77, 35.37], [2.64, 5.35, 33.56], [-2.52, 2.77, 31.74], [2.64, 5.35, 29.92], [-2.56, 2.76, 28.09], [2.62, 5.33, 26.33], [0.06, 1.91, 39.01], [-3.38, 4.49, 37.19], [0.06, 1.91, 35.37], [-3.38, 4.49, 33.56], [0.06, 1.91, 31.74], [-3.39, 4.49, 29.93], [0.06, 1.9, 28.11], [-3.36, 4.47, 26.32], [0.92, 4.49, 39.01], [1.78, 2.77, 37.19], [0.92, 4.49, 35.37], [1.78, 2.77, 33.56], [0.92, 4.49, 31.74], [1.78, 2.78, 29.93], [0.92, 4.5, 28.1], [1.81, 2.77, 26.36], [3.5, 3.63, 39.01], [0.06, 6.21, 37.19], [3.5, 3.63, 35.37], [0.06, 6.21, 33.56], [3.5, 3.63, 31.74], [0.07, 6.21, 29.95], [3.53, 3.61, 28.1], [0.08, 6.19, 26.29], [-1.66, 5.35, 39.01], [-0.8, 3.63, 37.19], [-1.66, 5.35, 35.37], [-0.8, 3.63, 33.56], [-1.66, 5.35, 31.74], [-0.81, 3.62, 29.93], [-1.65, 5.36, 28.11], [-0.82, 3.66, 26.37]], "largest_force_eV_per_A": 0.05}, "notes_on_the_results": {"warnings": ["ZnTe's bare levels, and so the dipole, are those of its partly filled plane, and may be far from a real surface's. So may the line-up, where the crystals hardly bond.", "The joined cell has rearranged, moving an atom of Zn in ZnTe by 1.2 Å, and another search could end elsewhere."]}, "run_times": ["structure search with the learned potential PET-MAD and D3 (64 atoms): 107 s on 16 vCPUs (Intel Xeon).", "r²SCAN+rVV10 potentials and edges of a bulk crystal in our DFT code (2 atoms): 4 s on 16 vCPUs (AMD EPYC).", "HSE06 band edges of a bulk crystal in our DFT code (2 atoms): 26 s on 16 vCPUs (Intel Xeon).", "r²SCAN+rVV10 relaxation of a slab in our DFT code, 7 runs (24 to 64 atoms): 35 to 4,163 s each on 16 vCPUs (AMD EPYC, Intel Xeon).", "r²SCAN+rVV10 single point of a slab in our DFT code, 7 runs (24 to 64 atoms): 24 to 1,342 s each on 16 vCPUs (AMD EPYC, Intel Xeon)."]}